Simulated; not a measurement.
{"material": "P4/mmm TiAl(001) on Ia-3 Sc₂O₃(110)", "family": "metals on semiconductors and insulators", "design": {"substrate": "Sc2O3", "film": "TiAl", "fit": 1}, "method": "One abrupt interface between two stoichiometric slabs in vacuum, at 0 K, with the film strained to the substrate. Indices are on the axes of each space group's standard setting. Each crystal was relaxed beforehand in r²SCAN+rVV10 in VASP. The learned potential PET-MAD ranked its faces and endings, and with D3 chose the arrangement, and but for magnetic metals and some other magnets set the film's thinning and inner displacements and each slab's far face, which DFT holds as they are. r²SCAN+rVV10 in our DFT code (PAW, 480 eV, dipole correction) relaxed up to 6 Å on each side of the interface, and the same atoms of each slab alone, for up to three pairs of endings. The values are those of the pair with the highest work of separation less the cost of its two cuts, which is the potential's less what the bare slabs gain in DFT. Band edges are those of the unstrained bulk crystals in HSE06, plus any spin–orbit shift from r²SCAN in VASP, lined up by the atoms' potentials in each slab's middle, and followed to the interface along any field there.", "check_against_measurements": {"summary": "The barriers were compared with published measurements on 249 pairs, whatever face was measured and with a pair's two barriers related by its measured gap, and were 0.45 eV off for electrons and 0.53 for holes (root mean square), with the largest misses on wide gaps. Their differences between two substrates under one metal beat predicting none, though for electrons only narrowly without the gaps of over 5 eV, but those between two metals on one substrate didn't: they were 0.44 eV off against 0.38, though 70% of those measured at 0.2 eV or more had the right sign. The works were compared with those of 62 pairs, mostly from liquid drops on ceramics or glass and then raised by 28% (the median by which the solid metals' calculated surface energies exceed their liquids' measured surface tensions), and were 0.76 J/m² too high on average, most of all on nitrides, SiC and diamond, and their differences were worse than predicting none (1.04 against 0.54 J/m²). The dipole is unchecked. Where two metals' barriers were calculated to differ by 0.65 eV or more, the measured difference was typically a third of that, so a ranking of metals is the calculation's, and may not hold in real contacts. The 25 electron barriers that were calculated at 0.6 eV or less, with 1.5 eV or more for holes, were 0.5 eV too low on average. About a fifth of the library was added after this comparison: most of its magnets, ordered alloys and semimetals, every crystal of over 24 atoms, and those with Pr, Nd or a noble gas. Eleven electron barriers with those metals, seven of them Cr's, were then 0.77 eV off, or 0.43 without Cr on BN, which was 2.2 eV too low. Three more were stopped unfinished.", "properties": {"electron barrier": {"bar": "missed, with an error in a change of substrate of 0.63 eV, against a bar of 0.40 and 1.31 for predicting no change", "least_change_taken_as_resolved": "0.65 eV"}, "hole barrier": {"bar": "missed, with an error in a change of substrate of 0.80 eV, against a bar of 0.40 and 1.71 for predicting no change", "least_change_taken_as_resolved": "0.8 eV"}}, "failed": {"a barrier's change between two metals on one substrate": "an error of 0.44 eV, against a bar of 0.40 and 0.38 for predicting no change", "work of separation": "an error in a change of 1.04 J/m², against a bar of 0.45 and 0.54 for predicting no change"}}, "known_limit": "Against measurements of liquid metals on crystals with a gap, this method's works of separation did worse than predicting no change. They are those of ideal, clean faces, and can be many times the measured ones, above all on diamond, SiC and nitrides.", "warnings": ["Only those faces of Sc₂O₃ that have small cells were tried, so it may have one of lower energy.", "Nothing tests how far the two crystals would react in time, or whether this interface could be grown. Other faces, endings or oxygen contents can give very different values."], "substrate": {"formula": "Sc2O3", "space_group": "Ia-3", "lattice_lengths_A": [9.841, 9.841, 9.841], "face": "(110)", "cells_in_the_ending": 1, "outer_planes_before_relaxing": "Sc₃O₃, ScO₃ at 0.4 Å, ScO₃ at 1.8 Å, Sc₃O₂ at 2.1 Å", "on_the_relaxed_bare_face": "each element's outermost atom lies at a depth of 0.0 Å for O and 0.1 Å for Sc", "hse06_gap_eV": 5.69, "r2scan_rvv10_gap_without_spin_orbit_coupling_eV": 4.42, "spin_orbit_coupling_included": false, "bare_ionisation_energy_eV": 6.5, "bare_electron_affinity_eV": 0.81}, "film": {"formula": "TiAl", "space_group": "P4/mmm", "lattice_lengths_A": [2.806, 2.806, 4.061], "face": "(001)", "cells_in_the_ending": 1, "outer_planes_before_relaxing": "Ti, Al at 2.0 Å", "on_the_relaxed_bare_face": "each element's outermost atom lies at a depth of 0.0 Å for Ti and 2.0 Å for Al", "note": "The lattice lengths are the unstrained crystal's, and the bare levels the strained film's.", "bare_work_function_eV": 4.61}, "fit": "9 cells of TiAl(001) on 1 of Sc₂O₃(110), with [100] along [1-1-1], in 68.5 Å² and 174 atoms; the film is strained by +1.2% and −4.5% in the plane and +1.7% along its normal", "values": {"electron_barrier_eV": 1.16, "hole_barrier_eV": 4.52, "work_of_separation_J_per_m2": 2.06, "shortest_distance_across_A": 1.98, "interface_dipole_eV": 2.63}, "standard_errors": {"work_of_separation_J_per_m2": 0.04, "electron_barrier_eV": 0.14, "hole_barrier_eV": 0.14, "interface_dipole_eV": 0.06, "shortest_distance_across_A": 0.03}, "definitions": {"electron_barrier_eV": "The substrate's conduction edge less the Fermi level.", "hole_barrier_eV": "The Fermi level less the substrate's valence edge.", "work_of_separation_J_per_m2": "The energy to part the interface into two relaxed slabs, with the film still strained.", "shortest_distance_across_A": "The shortest distance between an atom of the substrate and one of the film.", "interface_dipole_eV": "How far joining raises the film's levels against the substrate's, from where a common vacuum level puts them.", "standard_errors": "Rough allowances for tied endings, a field in a slab, charge in r²SCAN's bands or a semimetal's gap on the k-mesh. They aren't statistical, and leave out the method's own error."}, "search": ["the learned potential PET-MAD, with D3's dispersion, relaxed 64 placings of 4 pairs of endings, and has a work of separation of 2.22 J/m² for this one", "Sc₂O₃ ends, before relaxing and in one cell of its face, in Sc₃O₃, ScO₃ at 0.4 Å, ScO₃ at 1.8 Å, Sc₃O₂ at 2.1 Å", "TiAl ends, before relaxing and in one cell of its face, in Ti, Al at 2.0 Å"], "other_endings": ["in the same DFT with Sc₂O₃ ending in ScO₃, Sc₃O₂ at 0.4 Å, O at 0.6 Å, Sc₃O₃ at 2.0 Å, which ranks 0.08 J/m² behind: electron barrier 0.89 eV, hole barrier 4.80 eV, dipole +2.75 eV and work of separation 1.99 J/m², with a bare ionisation energy of 6.65 eV for Sc₂O₃ and Ti–O nearest across (its joined cell's furthest atom, of Ti, moved 0.65 Å)", "in the same DFT with TiAl ending in Al, Ti at 2.0 Å, which ranks 0.79 J/m² behind: electron barrier 1.11 eV, hole barrier 4.58 eV, dipole +2.35 eV and work of separation 1.31 J/m², with a bare work function of 4.27 eV for TiAl and Al–O nearest across (its joined cell's furthest atom, of O, moved 0.46 Å)", "another pair of endings ties with the first, in this ranking or in the potential's alone, so its values could have come first"], "bonding": "shortest distance across 1.98 Å (Ti–O, the film's atom first); contacts within 1.17 times their covalent radii and 0.7 Å of both atoms' shortest: Ti–O 11.7 per nm² at 1.98–2.48 Å, Ti–Sc 7.3 per nm² at 2.74–3.07 Å", "structure": {"cell_A": [[8.523, 0.0, 0.0], [-2.841, 8.035, 0.0], [0.0, 0.0, 44.8]], "symbols": "O Sc O O Sc Sc O Sc O O Sc O O O Sc Sc O O O Sc O Sc O O Sc Sc O Sc O O Sc O O O Sc Sc O O O Sc O Sc O O Sc Sc O Sc O O Sc O O O Sc Sc O O O Sc O Sc O O Sc Sc O Sc O O Sc O O O Sc Sc O O O Sc O Sc O O Sc Sc O Sc O O Sc O O O Sc Sc O O O Sc O Sc O O Sc Sc O Sc O O Sc O O O Sc Sc O O O Sc Al Ti Al Ti Al Ti Al Ti Al Ti Al Ti Al Ti Al Ti Al Ti Al Ti Al Ti Al Ti Al Ti Al Ti Al Ti Al Ti Al Ti Al Ti Al Ti Al Ti Al Ti Al Ti Al Ti Al Ti Al Ti Al Ti Al Ti", "substrate_atoms": 120, "positions_from_the_learned_potential_A": [[5.07, 3.94, 6.51], [1.15, 2.23, 6.77], [7.68, 1.97, 6.6], [2.6, 6.44, 6.73], [1.4, 8.0, 6.95], [7.05, 4.0, 6.94], [3.16, 1.71, 6.75], [4.49, 5.79, 7.1], [-1.93, 6.01, 7.1], [0.7, 4.11, 7.08], [4.39, 2.84, 8.11], [0.42, 7.02, 8.34], [0.93, 1.19, 8.42], [5.23, 0.88, 8.4], [7.3, 1.27, 8.5], [1.64, 5.3, 8.42], [4.75, 7.26, 8.66], [6.46, 3.25, 8.7], [3.64, 4.73, 8.65], [-1.66, 7.12, 8.75], [0.83, 4.02, 9.91], [4.04, 0.14, 10.04], [3.5, 2.23, 9.98], [6.35, 5.68, 10.19], [1.42, 2.01, 10.28], [4.25, 6.02, 10.27], [2.17, 6.35, 10.31], [-1.21, 3.86, 10.5], [7.85, 1.78, 10.51], [-0.8, 8.02, 10.58], [1.62, 4.88, 11.73], [4.86, 7.31, 11.81], [4.86, 0.72, 11.82], [3.78, 4.79, 11.89], [4.06, 2.73, 11.98], [-1.62, 6.74, 11.98], [6.09, 3.15, 12.07], [1.9, 2.82, 12.13], [-0.41, 5.01, 12.14], [6.9, 1.15, 12.22], [-0.67, 7.93, 13.39], [4.06, 6.17, 13.47], [1.9, 5.99, 13.47], [-0.41, 2.16, 13.64], [-1.42, 4.02, 13.72], [4.26, 0.0, 13.72], [6.09, 5.88, 13.79], [1.62, 1.87, 13.96], [3.78, 2.05, 13.96], [6.35, 0.1, 14.04], [-1.22, 6.89, 15.21], [6.09, 3.02, 15.29], [3.78, 5.22, 15.3], [-0.41, 4.89, 15.37], [1.62, 5.31, 15.46], [7.31, 1.29, 15.46], [1.9, 3.25, 15.55], [0.82, 7.31, 15.61], [0.82, 0.73, 15.62], [4.06, 3.16, 15.7], [3.66, 8.03, 16.87], [6.9, 4.16, 16.95], [-2.17, 6.26, 16.95], [3.51, 1.68, 17.12], [4.26, 6.03, 17.2], [1.42, 2.01, 17.2], [-0.67, 2.34, 17.27], [1.62, 7.89, 17.44], [2.17, 5.8, 17.44], [4.86, 4.02, 17.52], [7.31, 0.86, 18.69], [2.02, 3.29, 18.77], [-0.82, 4.74, 18.78], [0.94, 0.77, 18.85], [-1.62, 6.74, 18.94], [4.06, 2.73, 18.94], [0.41, 7.17, 19.02], [4.74, 6.84, 19.09], [5.27, 1.0, 19.1], [1.22, 5.17, 19.18], [5.01, 3.92, 20.35], [1.22, 2.15, 20.43], [7.58, 1.97, 20.43], [2.43, 6.17, 20.6], [4.26, 0.0, 20.67], [-1.42, 4.02, 20.67], [3.25, 1.86, 20.75], [4.46, 5.88, 20.92], [-1.9, 6.07, 20.92], [0.67, 4.12, 21.0], [4.47, 2.86, 22.12], [0.41, 7.02, 22.27], [0.94, 1.2, 22.26], [5.27, 0.86, 22.34], [7.29, 1.31, 22.34], [1.61, 5.29, 22.38], [4.75, 7.28, 22.52], [6.49, 3.29, 22.63], [3.65, 4.74, 22.57], [-1.63, 7.18, 22.6], [0.77, 4.03, 23.9], [4.04, 0.09, 23.86], [3.48, 2.17, 23.82], [6.35, 5.7, 24.07], [1.42, 2.04, 24.12], [4.25, 5.98, 24.08], [2.21, 6.36, 24.21], [-1.23, 3.88, 24.49], [7.87, 1.78, 24.34], [2.01, 0.04, 24.47], [1.66, 4.92, 25.67], [4.88, 7.14, 26.11], [4.81, 0.6, 25.78], [3.89, 4.67, 25.56], [4.1, 2.63, 25.72], [-1.63, 6.83, 25.76], [6.23, 2.93, 26.28], [1.99, 2.84, 26.08], [-0.48, 5.09, 26.13], [6.81, 0.96, 25.81], [0.82, 1.47, 38.29], [-0.6, 2.81, 36.31], [0.83, 1.47, 34.24], [-0.58, 2.79, 32.24], [0.77, 1.49, 30.14], [-0.59, 2.76, 27.95], [-2.02, 6.82, 38.29], [7.93, 0.13, 36.31], [-2.02, 6.83, 34.24], [7.9, 0.11, 32.17], [-2.07, 6.77, 30.17], [7.95, 0.01, 28.13], [6.51, 4.15, 38.29], [5.09, 5.49, 36.31], [6.51, 4.15, 34.24], [5.1, 5.47, 32.24], [6.55, 4.13, 30.11], [4.33, 5.39, 27.34], [3.67, 1.47, 38.29], [2.24, 2.81, 36.31], [3.67, 1.47, 34.24], [2.25, 2.82, 32.19], [3.71, 1.5, 30.14], [2.29, 2.89, 28.01], [0.82, 6.82, 38.29], [2.24, 0.13, 36.31], [0.83, 6.83, 34.24], [2.23, 0.16, 32.17], [0.76, 6.89, 30.24], [2.2, 0.13, 28.37], [0.82, 4.15, 38.29], [-0.6, 5.49, 36.31], [0.83, 4.15, 34.24], [-0.63, 5.48, 32.2], [0.74, 4.09, 30.17], [-0.53, 5.53, 28.06], [6.51, 1.47, 38.29], [5.09, 2.81, 36.31], [6.51, 1.47, 34.24], [5.11, 2.81, 32.14], [6.54, 1.45, 30.11], [5.25, 2.79, 28.2], [3.67, 6.82, 38.29], [5.09, 0.13, 36.31], [3.67, 6.83, 34.24], [5.09, 0.14, 32.23], [3.7, 6.85, 30.14], [4.78, 0.11, 27.76], [3.67, 4.15, 38.29], [2.24, 5.49, 36.31], [3.67, 4.15, 34.24], [2.26, 5.49, 32.12], [3.77, 4.18, 30.1], [2.11, 5.56, 28.51]], "relaxed_positions_A": [[5.07, 3.94, 6.51], [1.15, 2.23, 6.77], [7.68, 1.97, 6.6], [2.6, 6.44, 6.73], [1.4, 8.0, 6.95], [7.05, 4.0, 6.94], [3.16, 1.71, 6.75], [4.49, 5.79, 7.1], [-1.93, 6.01, 7.1], [0.7, 4.11, 7.08], [4.39, 2.84, 8.11], [0.42, 7.02, 8.34], [0.93, 1.19, 8.42], [5.23, 0.88, 8.4], [7.3, 1.27, 8.5], [1.64, 5.3, 8.42], [4.75, 7.26, 8.66], [6.46, 3.25, 8.7], [3.64, 4.73, 8.65], [-1.66, 7.12, 8.75], [0.83, 4.02, 9.91], [4.04, 0.14, 10.04], [3.5, 2.23, 9.98], [6.35, 5.68, 10.19], [1.42, 2.01, 10.28], [4.25, 6.02, 10.27], [2.17, 6.35, 10.31], [-1.21, 3.86, 10.5], [7.85, 1.78, 10.51], [-0.8, 8.02, 10.58], [1.62, 4.88, 11.73], [4.86, 7.31, 11.81], [4.86, 0.72, 11.82], [3.78, 4.79, 11.89], [4.06, 2.73, 11.98], [-1.62, 6.74, 11.98], [6.09, 3.15, 12.07], [1.9, 2.82, 12.13], [-0.41, 5.01, 12.14], [6.9, 1.15, 12.22], [-0.67, 7.93, 13.39], [4.06, 6.17, 13.47], [1.9, 5.99, 13.47], [-0.41, 2.16, 13.64], [-1.42, 4.02, 13.72], [4.26, 0.0, 13.72], [6.09, 5.88, 13.79], [1.62, 1.87, 13.96], [3.78, 2.05, 13.96], [6.35, 0.1, 14.04], [-1.22, 6.89, 15.21], [6.09, 3.02, 15.29], [3.78, 5.22, 15.3], [-0.41, 4.89, 15.37], [1.62, 5.31, 15.46], [7.31, 1.29, 15.46], [1.9, 3.25, 15.55], [0.82, 7.31, 15.61], [0.82, 0.73, 15.62], [4.06, 3.16, 15.7], [3.66, 8.03, 16.87], [6.9, 4.16, 16.95], [-2.17, 6.26, 16.95], [3.51, 1.68, 17.12], [4.26, 6.03, 17.2], [1.42, 2.01, 17.2], [-0.67, 2.34, 17.27], [1.62, 7.89, 17.44], [2.17, 5.8, 17.44], [4.86, 4.02, 17.52], [7.31, 0.86, 18.69], [2.02, 3.29, 18.77], [-0.82, 4.74, 18.78], [0.94, 0.77, 18.85], [-1.62, 6.74, 18.94], [4.06, 2.73, 18.94], [0.41, 7.17, 19.02], [4.74, 6.84, 19.09], [5.27, 1.0, 19.1], [1.22, 5.17, 19.18], [5.01, 3.92, 20.35], [1.22, 2.15, 20.43], [7.58, 1.97, 20.43], [2.43, 6.17, 20.6], [4.26, 0.0, 20.67], [-1.42, 4.02, 20.67], [3.25, 1.86, 20.75], [4.46, 5.88, 20.92], [-1.9, 6.07, 20.92], [0.67, 4.12, 21.0], [4.47, 2.87, 22.14], [0.41, 7.03, 22.24], [0.94, 1.22, 22.25], [5.28, 0.86, 22.31], [7.31, 1.31, 22.38], [1.62, 5.3, 22.42], [4.75, 7.28, 22.49], [6.49, 3.31, 22.6], [3.66, 4.74, 22.56], [-1.63, 7.19, 22.62], [0.77, 4.04, 23.88], [4.05, 0.1, 23.88], [3.48, 2.18, 23.81], [6.36, 5.71, 24.04], [1.42, 2.04, 24.17], [4.26, 6.01, 24.13], [2.21, 6.36, 24.19], [-1.22, 3.9, 24.51], [7.85, 1.8, 24.34], [2.02, 0.04, 24.43], [1.65, 4.92, 25.69], [4.88, 7.11, 26.01], [4.83, 0.62, 25.76], [3.91, 4.67, 25.57], [4.09, 2.64, 25.72], [-1.63, 6.84, 25.76], [6.21, 2.93, 26.32], [2.0, 2.85, 26.04], [-0.47, 5.11, 26.08], [6.84, 0.95, 25.83], [0.79, 1.42, 38.29], [-0.63, 2.76, 36.32], [0.79, 1.42, 34.25], [-0.61, 2.74, 32.23], [0.75, 1.44, 30.16], [-0.6, 2.66, 28.08], [-2.05, 6.78, 38.29], [7.89, 0.08, 36.32], [-2.05, 6.78, 34.25], [7.86, 0.06, 32.18], [-2.09, 6.73, 30.16], [7.9, -0.07, 28.17], [6.47, 4.1, 38.29], [5.05, 5.44, 36.32], [6.47, 4.1, 34.25], [5.06, 5.42, 32.28], [6.51, 4.09, 30.11], [4.4, 5.31, 27.4], [3.63, 1.42, 38.29], [2.21, 2.76, 36.32], [3.63, 1.42, 34.25], [2.21, 2.78, 32.24], [3.66, 1.45, 30.14], [2.26, 2.85, 28.01], [0.79, 6.78, 38.29], [2.21, 0.08, 36.32], [0.79, 6.78, 34.25], [2.2, 0.12, 32.19], [0.72, 6.84, 30.23], [2.13, 0.11, 28.37], [0.79, 4.1, 38.29], [-0.63, 5.44, 36.32], [0.79, 4.1, 34.25], [-0.68, 5.43, 32.22], [0.74, 4.06, 30.17], [-0.52, 5.48, 28.06], [6.47, 1.42, 38.29], [5.05, 2.76, 36.32], [6.47, 1.42, 34.25], [5.07, 2.76, 32.16], [6.48, 1.38, 30.13], [5.22, 2.73, 28.22], [3.63, 6.78, 38.29], [5.05, 0.08, 36.32], [3.63, 6.78, 34.25], [5.05, 0.1, 32.28], [3.65, 6.78, 30.18], [4.76, 0.09, 27.8], [3.63, 4.1, 38.29], [2.21, 5.44, 36.32], [3.63, 4.1, 34.25], [2.21, 5.45, 32.15], [3.71, 4.12, 30.11], [2.11, 5.53, 28.51]], "largest_force_eV_per_A": 0.047}, "run_times": ["structure search with the learned potential PET-MAD and D3 (174 atoms): 566 s on 16 vCPUs (AMD EPYC).", "r²SCAN+rVV10 potentials and edges of a bulk crystal in our DFT code (40 atoms): 10 s on 16 vCPUs (Intel Xeon).", "HSE06 band edges of a bulk crystal in our DFT code (40 atoms): 41 s on 60 vCPUs (AMD EPYC).", "r²SCAN+rVV10 relaxation of a slab in our DFT code, 7 runs (54 to 174 atoms): 40 to 701 s each on 16 vCPUs (AMD EPYC, Intel Xeon).", "r²SCAN+rVV10 single point of a slab in our DFT code, 7 runs (54 to 174 atoms): 37 to 391 s each on 16 vCPUs (AMD EPYC)."]}